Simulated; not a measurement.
{"series": "Adsorption of the hydrogen halides on Si(100)-(2×1), with one Br on each dimer atom, beyond DFT", "what_changes": "the halogen", "about": "These values are gathered from the members' own records, and the series may have further members that aren't given here. A pair of members is compared in the methods that have both. The methods disagree on it if two put it in opposite orders, each by more than any stated margin, and it's otherwise too close to tell if one is within that margin. Signs are counted likewise. A percentage is null where the mean size is within the margin. Agreement between methods doesn't show that they're right.", "quantities": [{"quantity": "adsorption energy, in eV", "methods_and_checks": ["Plane-wave PAW DFT, with one adsorbate in a periodic slab's cell. A learned potential proposed the poses, r²SCAN+rVV10 relaxed the best, and the other functionals took its lowest structure, which they relaxed again on metals and left as it was elsewhere, so another form may be lower in them. Each value is for the lowest structure found in which the adsorbate stays whole, counted from the clean slab and the free adsorbate, and is negative for binding. A member that reacted in every start, or in effect in its lowest structure, is missing. Reactions weren't searched for and no barrier was calculated, so a member with no remark on a lower product may be only metastable too. Members can also differ in their cell, as each one's coverage shows, and unlike surfaces in their slab's thickness and in how fully they're ended. The methods beyond DFT are single points on r²SCAN+rVV10's structures. The RPA takes the whole slab and PBEsol's orbitals, and rSE adds renormalised single excitations. A CCSD(T)-corrected value is RPA+rSE's on the slab, or failing that r²SCAN+rVV10's, plus CCSD(T)'s difference from it on a capped cluster."], "members": [{"member": "HF", "note": "0.8 per nm²; hydrogen-bonded, reaching below the outermost atoms; in r²SCAN+rVV10 its class is unchecked against measurements; in CCSD(T) its class is unchecked against measurements", "CCSD(T)-corrected": -0.13, "RPA+rSE": -0.24, "RPA": -0.04, "r²SCAN+rVV10": -0.25, "rev-vdW-DF2": -0.16, "RPBE-D3": -0.01, "HSE06-D3": -0.12, "ωB97M-V": -0.25}, {"member": "HCl", "note": "0.8 per nm²; no bond to the surface; in r²SCAN+rVV10 its class is unchecked against measurements; in CCSD(T) its class is unchecked against measurements", "CCSD(T)-corrected": -0.19, "RPA+rSE": -0.18, "RPA": -0.13, "r²SCAN+rVV10": -0.2, "rev-vdW-DF2": -0.16, "RPBE-D3": -0.18, "HSE06-D3": -0.19, "ωB97M-V": -0.19}], "agreement": {"margin": 0.05, "all methods": {"on_each_member's_sign": {"agree": 1, "disagree": 0, "too_close_to_tell": 1}, "on_each_pair's_order": {"agree": 0, "disagree": 1}}, "RPA+rSE against CCSD(T)-corrected": {"on_each_member's_sign": {"agree": 2, "disagree": 0}, "on_each_pair's_order": {"agree": 0, "disagree": 1}, "mean_difference": -0.05, "mean_absolute_difference_as_percent_of_the_mean_size": 37.5, "mean_absolute_difference_in_changes_between_members_as_percent_of_their_mean_size": 200.0}, "RPA against CCSD(T)-corrected": {"on_each_member's_sign": {"agree": 1, "disagree": 0, "too_close_to_tell": 1}, "on_each_pair's_order": {"agree": 1, "disagree": 0}, "mean_difference": 0.075, "mean_absolute_difference_as_percent_of_the_mean_size": 46.9, "mean_absolute_difference_in_changes_between_members_as_percent_of_their_mean_size": 50.0}, "r²SCAN+rVV10 against CCSD(T)-corrected": {"on_each_member's_sign": {"agree": 2, "disagree": 0}, "on_each_pair's_order": {"agree": 0, "disagree": 0, "too_close_to_tell": 1}, "mean_difference": -0.065, "mean_absolute_difference_as_percent_of_the_mean_size": 40.6, "mean_absolute_difference_in_changes_between_members_as_percent_of_their_mean_size": 183.3}, "rev-vdW-DF2 against CCSD(T)-corrected": {"on_each_member's_sign": {"agree": 2, "disagree": 0}, "on_each_pair's_order": {"agree": 0, "disagree": 0, "too_close_to_tell": 1}, "mean_difference": 0.0, "mean_absolute_difference_as_percent_of_the_mean_size": 18.8, "mean_absolute_difference_in_changes_between_members_as_percent_of_their_mean_size": 100.0}, "RPBE-D3 against CCSD(T)-corrected": {"on_each_member's_sign": {"agree": 1, "disagree": 0, "too_close_to_tell": 1}, "on_each_pair's_order": {"agree": 1, "disagree": 0}, "mean_difference": 0.065, "mean_absolute_difference_as_percent_of_the_mean_size": 40.6, "mean_absolute_difference_in_changes_between_members_as_percent_of_their_mean_size": 183.3}, "HSE06-D3 against CCSD(T)-corrected": {"on_each_member's_sign": {"agree": 2, "disagree": 0}, "on_each_pair's_order": {"agree": 1, "disagree": 0}, "mean_difference": 0.005, "mean_absolute_difference_as_percent_of_the_mean_size": 3.1, "mean_absolute_difference_in_changes_between_members_as_percent_of_their_mean_size": 16.7}, "ωB97M-V against CCSD(T)-corrected": {"on_each_member's_sign": {"agree": 2, "disagree": 0}, "on_each_pair's_order": {"agree": 0, "disagree": 1}, "mean_difference": -0.06, "mean_absolute_difference_as_percent_of_the_mean_size": 37.5, "mean_absolute_difference_in_changes_between_members_as_percent_of_their_mean_size": 200.0}}}]}